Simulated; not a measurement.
{"formula": "FrAtBr2", "space_group": "R-3m", "property": "relaxed structure and formation energy", "method": {"name": "r²SCAN+rVV10", "program": "our DFT code", "known_error": "On compounds with a large volume per atom in our tests, it missed measured formation enthalpies by 0.06 eV per atom and volumes by 1.7% on average."}, "notes": ["A learned potential took the relaxation's first steps, and DFT finished it. No distortion of lower symmetry was looked for, except any that an order of spins or orbitals brings, so the crystal may be unstable against one.", "The values with spin–orbit coupling rest on a further run, with no atom moved. All the others leave it out. In our tests on six compounds, our DFT code and VASP differed by 0.01 eV per atom on average in the coupling's effect on the formation energy.", "The hull is built from a list of measured and predicted phases of these elements, in the same method. Most of those were relaxed by a learned potential and then loosely by DFT, which in a few left the potential's cell as it was.", "Our list of phases has no other structure of this formula, so none was compared.", "Nearly all the compounds of At and Fr from which the hull is built are copies of like elements' compounds, so a missing competing phase is likelier than usual.", "Spin–orbit coupling, left out unless a result names it, is strong in At. In our r²SCAN tests it raised four astatides' formation energies by 0.2 eV per At atom, lowered KAtF₄'s by as much, and narrowed the astatides' gaps by up to 0.9 eV.", "Astatine and francium have no stable isotopes, so this crystal is radioactive.", "The gap of a halide in r²SCAN+rVV10 is typically 25 to 35% too narrow, by our tests.", "With spin–orbit coupling a gap in r²SCAN+rVV10 is usually too narrow, so it needn't be nearer the real one than the gap without."], "values": {"formation_energy_eV_per_atom": -1.128, "energy_above_hull_meV_per_atom": 0, "band_gap_eV": 1.93, "gap_is_direct": false, "least_direct_gap_eV": 2.3, "density_g_per_cm3": 6.05, "volume_Å3_per_atom": 40.66, "magnetic_order": "none", "formation_energy_with_spin_orbit_eV_per_atom": -1.147, "band_gap_with_spin_orbit_eV": 1.56, "least_direct_gap_with_spin_orbit_eV": 1.88, "dimensions_of_bonding": 3, "is_polar": false, "nearest_neighbours_Å": {"At–Br": 2.78, "Fr–Br": 3.77}, "neighbours": {"Fr": "8 Br (2 at 3.77 and 6 at 3.83 Å) and 6 At at 4.37 Å", "At": "2 Br at 2.78 Å (180° apart) and 6 Fr at 4.37 Å", "Br": "1 At at 2.78 Å and 4 Fr (1 at 3.77 and 3 at 3.83 Å)"}, "lowest_mixture_of_other_formulas": [{"formula": "FrAtBr4", "space_group": "C2/c", "share_of_atoms": 0.5, "formation_energy_eV_per_atom": -0.846, "structure_is_by_analogy": true}, {"formula": "FrBr", "space_group": "Pm-3m", "share_of_atoms": 0.333, "formation_energy_eV_per_atom": -1.992, "structure_is_by_analogy": true}, {"formula": "At", "share_of_atoms": 0.167}], "energy_above_that_mixture_meV_per_atom": -41}, "structure": {"cell": {"a": 6.559, "c": 13.097}, "sites": [["Fr", "3a", 0, 0, 0], ["At", "3b", 0, 0, 0.5], ["Br", "6c", 0, 0, 0.2877]], "relaxed_in": "r²SCAN+rVV10", "before_relaxation": {"source": "a guess, made by putting other elements into another crystal's structure, with its cell estimated from like compounds, by learned potentials and a fit to DFT's volumes", "space_group": "R-3m", "cell": {"a": 6.696, "c": 13.258}, "sites": [["Fr", "3a", 0, 0, 0], ["At", "3b", 0, 0, 0.5], ["Br", "6c", 0, 0, 0.2877]]}}, "notes_on_the_results": {"notes": ["The formation energy is relative to bcc Fr (a calculated form, as the solid has never been made), solid At₂ (a calculated form, as the solid has never been made) and solid Br₂.", "The relaxed crystal is itself among the listed phases, one built by analogy with a form of CsICl₂.", "No moments survive from a start with parallel spins.", "The band gap is indirect, from the zone-boundary point k = (0, 0.5, 1) to a point near k = (0, 0, 0.61). The least direct gap lies at a point near k = (0, 0.57, 0.71). Here k is in the reciprocal axes of the conventional cell."]}, "run_times": {"relaxation_and_ground_state": ["The learned potential PET-MAD, first guess at the structure, which DFT may not use (4 atoms): 9 s on 4 vCPUs (AMD EPYC).", "Our DFT code, r²SCAN+rVV10 single point, 2 runs (4 atoms): 13 s (50 k-points) and 23 s (4×4×4 k-mesh, spin-polarised) on 4 vCPUs (Intel Xeon).", "Our DFT code, r²SCAN+rVV10 relaxation, 2 runs (4 atoms): 22 s (7×7×7 k-mesh, 2 steps) and 2.7 min (4×4×4 k-mesh, 16 steps) on 4 vCPUs (Intel Xeon).", "Our DFT code, r²SCAN+rVV10 single point with band energies, 3 runs (4 atoms, 4×4×4 k-mesh): from 12 s (bands at 11 k-points) to 19 s (bands at 62 k-points) on 4 vCPUs (Intel Xeon), summing to 46 s.", "Our DFT code, r²SCAN+rVV10+SOC single point with band energies (4 atoms, 50 k-points, bands at 12 k-points): 55 s on 4 vCPUs (Intel Xeon).", "Our DFT code, r²SCAN+rVV10+SOC single point with band energies (4 atoms, 50 k-points, with a search for the band edges over many further k-points): 67 s on 16 vCPUs (Intel Xeon).", "Together these used 40 vCPU-minutes."]}}